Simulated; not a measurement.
{"material": "Fm-3m CoO(100) on Pm-3m ScF₃(100)", "family": "junctions of semiconductors and insulators", "design": {"substrate": "ScF3", "film": "CoO", "fit": 1}, "method": "One abrupt interface between two stoichiometric slabs in vacuum, at 0 K, with the film strained to the substrate. Indices are on the axes of each space group's standard setting. Each crystal was relaxed beforehand in r²SCAN+rVV10 in VASP. The learned potential PET-MAD ranked its faces and endings, and with D3 chose the arrangement, and but for magnetic metals and some other magnets set the film's thinning and inner displacements and each slab's far face, which DFT holds as they are. r²SCAN+rVV10 in our DFT code (PAW, 480 eV, dipole correction) relaxed up to 6 Å on each side of the interface, and the same atoms of each slab alone, for up to three pairs of endings. The values are those of the pair with the highest work of separation less the cost of its two cuts, which is the potential's less what the bare slabs gain in DFT. Band edges are those of the unstrained bulk crystals in HSE06, plus any spin–orbit shift from r²SCAN in VASP, lined up by the atoms' potentials in each slab's middle, and followed to the interface along any field there.", "check_against_measurements": {"summary": "The valence offsets were compared with published measurements on 103 pairs, whatever face was measured, and the conduction offsets on 40, many of them derived from measured gaps. They were 0.91 and 0.93 eV off (root mean square). Half of the valence offsets were within 0.38 eV, but 19 missed by over 1 eV, and the worst by 3.9 eV. Sorted afterwards, those with a face that is said to be made neutral by a partly filled plane, or with a warning of a field, did no better than predicting no change, and those with a gap of over 6 eV were about 1.2 eV off. The work and the dipole are unchecked. About a fifth of the library was added after this comparison: most of its magnets, ordered alloys and semimetals, every crystal of over 24 atoms, and those with Pr, Nd or a noble gas.", "properties": {"valence offset": {"bar": "missed, with a mean error in a change of 0.92 eV, against a bar of 0.35 and 1.76 for predicting no change", "least_change_taken_as_resolved": "0.95 eV"}, "conduction offset": {"bar": "missed, with a mean error in a change of 0.70 eV, against a bar of 0.35 and 1.42 for predicting no change", "least_change_taken_as_resolved": "0.95 eV"}}}, "known_limit": "Our DFT code often warns that a k-mesh, which is shifted off Γ, lacks the crystal's symmetry. For 107 bulk crystals with that warning, the HSE06 gaps were within 0.1 eV of VASP's. Its effect on the slabs is untested.", "warnings": ["HSE06 can miss a magnet's gap by over 1 eV. It makes those of iron(III)'s and chromium(III)'s oxides too wide, and those of manganese(II)'s compounds too narrow.", "Nothing tests how far the two crystals would react in time, or whether this interface could be grown. Other faces, endings or oxygen contents can give very different values."], "caution": "Some of these results are doubtful; see the notes after them.", "substrate": {"formula": "ScF3", "space_group": "Pm-3m", "lattice_lengths_A": [4.032, 4.032, 4.032], "face": "(100)", "cells_in_the_ending": 2, "outer_planes_before_relaxing": "F, Sc₂F₄ at 2.0 Å", "on_the_relaxed_bare_face": "each element's outermost atom lies at a depth of 0.0 Å for F and 1.8 Å for Sc", "hse06_gap_eV": 8.79, "r2scan_rvv10_gap_without_spin_orbit_coupling_eV": 6.98, "spin_orbit_coupling_included": false, "bare_ionisation_energy_eV": 11.95, "bare_electron_affinity_eV": 3.15}, "film": {"formula": "CoO", "space_group": "Fm-3m", "lattice_lengths_A": [4.215, 4.215, 4.215], "face": "(100)", "cells_in_the_ending": 1, "outer_planes_before_relaxing": "Co₂O₂, Co₂O₂ at 2.1 Å", "on_the_relaxed_bare_face": "each element's outermost atom lies at a depth of 0.0 Å for O and 0.0 Å for Co", "space_group_note": "The group is that without the spins. The cell was relaxed in a magnetic order of lower symmetry.", "note": "The lattice lengths are the unstrained crystal's, and the bare levels the strained film's.", "hse06_gap_eV": 3.61, "r2scan_rvv10_gap_without_spin_orbit_coupling_eV": 0.82, "spin_orbit_coupling_included": false, "bare_ionisation_energy_eV": 5.22, "bare_electron_affinity_eV": 1.61}, "fit": "2 cells of CoO(100) on 2 of ScF₃(100), with [011] along [011], in 32.5 Å² and 128 atoms; the film is strained by −4.3% and −4.4% in the plane and +3.0% along its normal", "values": {"valence_offset_eV": 6.29, "conduction_offset_eV": 1.11, "work_of_separation_J_per_m2": 0.35, "shortest_distance_across_A": 2.13, "interface_dipole_eV": -0.44, "alignment": "staggered (type II), with the lower conduction edge in ScF₃ and the higher valence edge in CoO"}, "standard_errors": {}, "definitions": {"valence_offset_eV": "The film's valence edge less the substrate's.", "conduction_offset_eV": "The film's conduction edge less the substrate's.", "work_of_separation_J_per_m2": "The energy to part the interface into two relaxed slabs, with the film still strained.", "shortest_distance_across_A": "The shortest distance between an atom of the substrate and one of the film.", "interface_dipole_eV": "How far joining raises the film's levels against the substrate's, from where a common vacuum level puts them."}, "search": ["the learned potential PET-MAD, with D3's dispersion, relaxed 32 placings, and has a work of separation of 0.77 J/m² for this one", "ScF₃(100) is made neutral by a partly filled outer plane, and ends, before relaxing and in 2 cells of its face, in F, Sc₂F₄ at 2.0 Å", "CoO ends, before relaxing and in one cell of its face, in Co₂O₂, Co₂O₂ at 2.1 Å", "the potential has no spin, and was given Mg in place of Co"], "other_endings": [], "bonding": "shortest distance across 2.13 Å (Co–F, the film's atom first); contacts within 1.17 times their covalent radii and 0.7 Å of both atoms' shortest: Co–F 3.1 per nm² at 2.13 Å", "magnetism": ["bulk CoO is antiferromagnetic, with 2.6 µB on Co, which came lowest from 3 collinear starts in VASP's r²SCAN before it was relaxed; longer and non-collinear orders weren't tried, and the real crystal's may differ", "in our DFT code's spheres, which differ from VASP's, its magnetic atoms nearest the interface have 2.4 to 2.5 µB on Co, against 2.4 µB on Co at the bare face; inside the slab they have 2.4 µB on Co", "CoO's cells are counted as magnetic ones, and its slab's moments needn't cancel", "with spins started as in the bulk, the joined cell has 0.0 µB, and its parts 0.0"], "moments_of_the_structures_atoms_bohr_magnetons": [-0.0, -0.0, 0.0, -0.0, -0.0, -0.0, 0.0, -0.0, 0.0, -0.0, 0.0, 0.0, -0.0, 0.0, 0.0, 0.0, 0.0, -0.0, 0.0, 0.0, -0.0, 0.0, 0.0, 0.0, -0.0, -0.0, 0.0, 0.0, -0.0, 0.0, 0.0, -0.0, -0.0, -0.0, 0.0, 0.0, -0.0, 0.0, 0.0, -0.02, 2.42, 0.04, -2.42, -0.04, 2.44, -0.01, -2.44, 0.01, 2.43, 0.0, -2.43, -0.0, 2.44, -0.0, -2.44, 0.0, 2.44, 0.0, -2.44, -0.0, 2.44, -0.0, -2.44, 0.0, 2.44, -0.0, -2.44, 0.0, 2.44, -0.0, -2.44, 0.0, 2.44, -0.0, -2.44, 0.0, 2.44, 0.01, -2.44, -0.01, 2.41, -0.03, -2.47, 0.04, 2.42, 0.04, -2.42, -0.04, 2.44, -0.01, -2.44, 0.01, 2.43, 0.0, -2.43, -0.0, 2.44, -0.0, -2.44, 0.0, 2.44, 0.0, -2.44, -0.0, 2.44, -0.0, -2.44, 0.0, 2.44, -0.0, -2.44, 0.0, 2.44, -0.0, -2.44, 0.0, 2.44, -0.0, -2.44, 0.0, 2.44, 0.01, -2.44, 0.01, 2.41, -0.03, -2.42, 0.04], "structure": {"cell_A": [[4.032, 4.032, 0.0], [-4.032, 4.032, 0.0], [0.0, 0.0, 57.6]], "symbols": "F Sc F F Sc F F F F Sc F F Sc F F F F Sc F F Sc F F F F Sc F F Sc F F F F Sc F F Sc F F F Co O Co O Co O Co O Co O Co O Co O Co O Co O Co O Co O Co O Co O Co O Co O Co O Co O Co O Co O Co O Co O Co O Co O Co O Co O Co O Co O Co O Co O Co O Co O Co O Co O Co O Co O Co O Co O Co O Co O Co O Co O Co O Co O Co O", "substrate_atoms": 40, "positions_from_the_learned_potential_A": [[0.01, 0.03, 6.79], [-0.0, 8.06, 8.62], [1.97, 4.04, 8.71], [-0.02, 6.0, 8.7], [-0.0, 4.03, 8.92], [-1.97, 4.02, 8.73], [0.01, 2.06, 8.72], [4.03, 4.03, 10.82], [0.0, 4.04, 10.85], [0.0, 0.0, 12.84], [2.02, 4.03, 12.84], [-0.0, 6.05, 12.84], [0.0, 4.03, 12.84], [-2.02, 4.03, 12.84], [0.0, 2.02, 12.84], [0.0, 0.0, 14.85], [0.0, 4.03, 14.85], [0.0, 0.0, 16.87], [2.02, 4.03, 16.87], [-0.0, 6.05, 16.87], [0.0, 4.03, 16.87], [-2.02, 4.03, 16.87], [0.0, 2.02, 16.87], [0.0, 0.0, 18.89], [0.0, 4.03, 18.89], [0.0, 0.0, 20.9], [2.02, 4.03, 20.9], [-0.0, 6.05, 20.9], [0.0, 4.03, 20.9], [-2.02, 4.03, 20.9], [0.0, 2.02, 20.9], [-0.0, 0.0, 22.94], [0.0, 4.04, 23.04], [-4.03, 4.04, 24.83], [2.07, 4.05, 25.13], [-0.01, 6.1, 25.13], [0.0, 4.04, 25.08], [-2.06, 4.02, 25.12], [0.02, 1.97, 25.13], [-0.0, 4.03, 27.0], [2.01, 6.05, 50.8], [-0.01, 2.02, 50.81], [4.02, 4.03, 50.8], [-2.02, 4.03, 50.81], [-0.01, 2.02, 48.66], [4.02, 4.03, 48.64], [-2.02, 4.03, 48.66], [2.01, 6.05, 48.64], [4.03, 4.03, 46.53], [-2.02, 4.03, 46.5], [2.01, 6.05, 46.53], [-0.01, 2.02, 46.5], [-2.02, 4.03, 44.38], [2.01, 6.05, 44.38], [-0.01, 2.02, 44.38], [4.03, 4.03, 44.38], [2.01, 6.05, 42.21], [-0.0, 2.02, 42.21], [4.03, 4.03, 42.21], [-2.02, 4.03, 42.21], [-0.0, 2.01, 40.04], [-0.0, 8.06, 40.04], [-2.02, 4.03, 40.04], [2.01, 6.05, 40.04], [0.0, 8.06, 37.87], [-2.01, 4.03, 37.87], [2.02, 6.04, 37.87], [0.0, 2.01, 37.87], [-2.01, 4.02, 35.7], [2.02, 6.04, 35.7], [0.0, 2.01, 35.7], [0.0, 8.06, 35.7], [2.02, 6.04, 33.53], [0.0, 2.01, 33.59], [0.0, 8.06, 33.53], [-2.02, 4.02, 33.59], [0.0, 2.02, 31.39], [0.0, 8.06, 31.44], [-2.0, 4.02, 31.38], [2.02, 6.04, 31.44], [-2.01, 6.04, 29.28], [-2.02, 4.02, 29.28], [0.0, 4.02, 29.02], [0.0, 2.0, 29.28], [-0.01, 4.03, 50.8], [2.01, 4.03, 50.81], [2.01, 2.02, 50.8], [-0.01, 6.05, 50.81], [2.01, 4.03, 48.66], [2.01, 2.02, 48.64], [-0.01, 6.05, 48.66], [-0.01, 4.03, 48.64], [2.01, 2.02, 46.53], [-0.01, 6.05, 46.5], [-0.01, 4.03, 46.53], [2.01, 4.03, 46.5], [-0.01, 6.05, 44.38], [-0.01, 4.03, 44.38], [2.01, 4.03, 44.38], [2.01, 2.02, 44.38], [-0.0, 4.03, 42.21], [2.01, 4.03, 42.21], [2.01, 2.02, 42.21], [-0.0, 6.05, 42.21], [2.01, 4.03, 40.04], [-2.02, 6.05, 40.04], [-0.0, 6.05, 40.04], [-0.0, 4.03, 40.04], [-2.01, 6.04, 37.87], [0.0, 6.04, 37.87], [0.0, 4.03, 37.87], [2.02, 4.03, 37.87], [0.0, 6.04, 35.7], [0.0, 4.02, 35.7], [2.02, 4.02, 35.7], [-2.01, 6.04, 35.7], [0.0, 4.02, 33.54], [2.02, 4.02, 33.59], [-2.01, 6.04, 33.53], [0.0, 6.04, 33.59], [2.0, 4.02, 31.38], [-2.01, 6.04, 31.44], [0.0, 6.02, 31.39], [0.0, 4.02, 31.48], [0.0, 8.05, 29.32], [0.0, 6.04, 29.28], [2.02, 6.04, 29.28], [2.02, 4.02, 29.28]], "relaxed_positions_A": [[0.01, 0.03, 6.79], [-0.0, 8.06, 8.62], [1.97, 4.04, 8.71], [-0.02, 6.0, 8.7], [-0.0, 4.03, 8.92], [-1.97, 4.02, 8.73], [0.01, 2.06, 8.72], [4.03, 4.03, 10.82], [0.0, 4.04, 10.85], [0.0, 0.0, 12.84], [2.02, 4.03, 12.84], [0.0, 6.05, 12.84], [0.0, 4.03, 12.84], [-2.02, 4.03, 12.84], [0.0, 2.02, 12.84], [0.0, 0.0, 14.85], [0.0, 4.03, 14.85], [0.0, 0.0, 16.87], [2.02, 4.03, 16.87], [0.0, 6.05, 16.87], [0.0, 4.03, 16.87], [-2.02, 4.03, 16.87], [0.0, 2.02, 16.87], [0.0, 0.0, 18.89], [0.0, 4.03, 18.89], [0.0, 0.0, 20.9], [2.02, 4.03, 20.9], [0.0, 6.05, 20.9], [0.0, 4.03, 20.9], [-2.02, 4.03, 20.9], [0.0, 2.02, 20.9], [0.0, -0.0, 22.93], [0.0, 4.03, 22.95], [-4.03, 4.03, 24.87], [2.06, 4.05, 25.04], [-0.01, 6.09, 25.06], [0.01, 4.03, 25.06], [-2.05, 4.02, 25.05], [0.02, 1.98, 25.03], [0.03, 4.0, 26.95], [1.98, 6.08, 50.91], [-0.04, 2.04, 50.92], [3.99, 4.06, 50.91], [-2.05, 4.06, 50.92], [-0.04, 2.04, 48.78], [3.99, 4.06, 48.76], [-2.05, 4.06, 48.78], [1.98, 6.08, 48.76], [3.99, 4.06, 46.64], [-2.05, 4.06, 46.62], [1.98, 6.08, 46.64], [-0.04, 2.05, 46.62], [-2.05, 4.06, 44.49], [1.98, 6.08, 44.49], [-0.04, 2.05, 44.49], [3.99, 4.06, 44.49], [1.98, 6.08, 42.32], [-0.03, 2.04, 42.32], [4.0, 4.06, 42.32], [-2.05, 4.06, 42.32], [-0.03, 2.04, 40.15], [-0.03, 8.09, 40.15], [-2.05, 4.06, 40.15], [1.98, 6.07, 40.15], [-0.03, 8.09, 37.98], [-2.05, 4.06, 37.98], [1.99, 6.07, 37.98], [-0.03, 2.04, 37.98], [-2.04, 4.05, 35.81], [1.99, 6.07, 35.81], [-0.03, 2.04, 35.81], [-0.03, 8.08, 35.81], [2.0, 6.05, 33.6], [-0.01, 2.02, 33.61], [-0.01, 8.07, 33.6], [-2.03, 4.04, 33.61], [-0.01, 2.02, 31.37], [-0.01, 8.06, 31.42], [-2.02, 4.03, 31.38], [2.01, 6.05, 31.41], [-1.99, 6.02, 29.19], [-2.01, 4.0, 29.2], [0.01, 4.02, 29.07], [0.02, 1.98, 29.2], [-0.04, 4.06, 50.91], [1.98, 4.06, 50.92], [1.98, 2.04, 50.91], [-0.04, 6.08, 50.92], [1.98, 4.06, 48.78], [1.98, 2.04, 48.76], [-0.04, 6.08, 48.78], [-0.04, 4.06, 48.76], [1.98, 2.05, 46.64], [-0.04, 6.08, 46.62], [-0.04, 4.06, 46.64], [1.98, 4.06, 46.62], [-0.04, 6.08, 44.49], [-0.04, 4.06, 44.49], [1.98, 4.06, 44.49], [1.98, 2.05, 44.49], [-0.03, 4.06, 42.32], [1.98, 4.06, 42.32], [1.98, 2.04, 42.32], [-0.03, 6.08, 42.32], [1.98, 4.06, 40.15], [-2.05, 6.07, 40.15], [-0.03, 6.07, 40.15], [-0.03, 4.06, 40.15], [-2.05, 6.07, 37.98], [-0.03, 6.07, 37.98], [-0.03, 4.06, 37.98], [1.99, 4.06, 37.98], [-0.03, 6.07, 35.81], [-0.03, 4.05, 35.81], [1.99, 4.05, 35.81], [-2.04, 6.07, 35.81], [-0.01, 4.04, 33.59], [2.0, 4.04, 33.61], [-2.03, 6.06, 33.6], [-0.01, 6.05, 33.61], [2.0, 4.03, 31.37], [-2.02, 6.05, 31.41], [-0.01, 6.04, 31.38], [-0.0, 4.03, 31.4], [0.03, 8.02, 29.22], [0.02, 6.03, 29.2], [2.05, 6.01, 29.21], [2.05, 4.0, 29.2]], "largest_force_eV_per_A": 0.057}, "notes_on_the_results": {"warnings": ["ScF₃'s bare levels, and so the dipole, are those of its partly filled plane, and may be far from a real surface's. So may the line-up, where the crystals hardly bond.", "In the slab of CoO, the elements' potentials have shifted from the bulk's by amounts that differ by 0.36 eV, and their mean places its edges.", "CoO's d shells can be filled in several ways of nearly equal energy, and no lower one was sought, in the bulk or in a slab. Its gap and the work are less sure for that."]}, "run_times": ["structure search with the learned potential PET-MAD and D3 (128 atoms): 241 s on 16 vCPUs (AMD EPYC).", "r²SCAN+rVV10 potentials and edges of a bulk crystal in our DFT code, 2 runs (4 atoms): 6 to 25 s each on 16 vCPUs (AMD EPYC).", "HSE06 band edges of a bulk crystal in our DFT code, 2 runs (4 atoms): 5 to 16 s each on 16 vCPUs (AMD EPYC, Intel Xeon).", "r²SCAN+rVV10 relaxation of a slab in our DFT code, 4 runs (40 to 128 atoms): 40 to 4,410 s each on 16 vCPUs (Intel Xeon).", "r²SCAN+rVV10 single point of a slab in our DFT code, 3 runs (40 to 128 atoms): 29 to 668 s each on 16 vCPUs (Intel Xeon)."]}